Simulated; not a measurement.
{"series": "Ordered monolayers: R = octyl; bare Cu(111); 5.21 molecules per nm²", "what_changes": "the head", "about": "These values are gathered from the members' own records, and the series may have further members that aren't given here. A pair of members is compared in the methods that have both. The methods disagree on it if two put it in opposite orders, each by more than any stated margin, and it's otherwise too close to tell if one is within that margin. Signs are counted likewise. A percentage is null where the mean size is within the margin. Agreement between methods doesn't show that they're right.", "quantities": [{"quantity": "the energy of the equation, per molecule, in eV", "methods_and_checks": ["Plane-wave PAW DFT in VASP 6.6.1, at 0 K with no vibrations. rev-vdW-DF2 relaxed the structures, and r²SCAN+rVV10, optB88-vdW and BEEF-vdW are single points on those. These calculations missed our marks against measured monolayers, as their changes of work function are off by 69 to 87%, mostly too negative, and their energies are unchecked. A second, harder search of 55 random layers found a packing over 0.1 eV lower for 3 of them, by up to 0.3 eV (16%). It moved their changes of work function, which depend strongly on the packing, by about 0.14 eV (12%) on average, and by up to 1.6 eV."], "members": [{"member": "R–COOH → RCOO* + ½ H₂", "rev-vdW-DF2": -1.19, "r²SCAN+rVV10": -1.41, "optB88-vdW": -1.58, "BEEF-vdW": -0.83}, {"member": "R–C≡CH → RCC* + ½ H₂", "rev-vdW-DF2": -1.26, "r²SCAN+rVV10": -1.56, "optB88-vdW": -1.49, "BEEF-vdW": -0.64}, {"member": "R–NH₂ → RNH₂*", "note": "Not every molecule has a bond to the face, going by distances.", "rev-vdW-DF2": -1.16, "r²SCAN+rVV10": -1.26, "optB88-vdW": -1.46, "BEEF-vdW": -0.83}, {"member": "R–OH → RO* + ½ H₂", "rev-vdW-DF2": -0.74, "r²SCAN+rVV10": -0.94, "optB88-vdW": -1.07, "BEEF-vdW": -0.33}, {"member": "R–PO(OH)₂ → RPO₃* + H₂", "note": "This layer is overcrowded: in rev-vdW-DF2 that of 4.55 per nm², at -1.20 eV a molecule, is lower even per area. The molecules have pulled 1 Cu a cell out of the face, so they may go on to etch it.", "rev-vdW-DF2": -1.01, "r²SCAN+rVV10": -1.39, "optB88-vdW": -1.51, "BEEF-vdW": -0.35}, {"member": "R–PO(OH)₂ → RPO₃H* + ½ H₂", "rev-vdW-DF2": -1.87, "r²SCAN+rVV10": -2.19, "optB88-vdW": -2.27, "BEEF-vdW": -1.19}, {"member": "R–SH → RS* + ½ H₂", "rev-vdW-DF2": -1.68, "r²SCAN+rVV10": -1.92, "optB88-vdW": -1.94, "BEEF-vdW": -1.11}], "agreement": {"margin": 0.1, "all methods": {"on_each_member's_sign": {"agree": 7, "disagree": 0}, "on_each_pair's_order": {"agree": 13, "disagree": 3, "too_close_to_tell": 5}}, "r²SCAN+rVV10 against rev-vdW-DF2": {"on_each_member's_sign": {"agree": 7, "disagree": 0}, "on_each_pair's_order": {"agree": 16, "disagree": 1, "too_close_to_tell": 4}, "mean_difference": -0.251, "mean_absolute_difference_as_percent_of_the_mean_size": 19.8, "mean_absolute_difference_in_changes_between_members_as_percent_of_their_mean_size": 24.0}, "optB88-vdW against rev-vdW-DF2": {"on_each_member's_sign": {"agree": 7, "disagree": 0}, "on_each_pair's_order": {"agree": 15, "disagree": 0, "too_close_to_tell": 6}, "mean_difference": -0.344, "mean_absolute_difference_as_percent_of_the_mean_size": 27.0, "mean_absolute_difference_in_changes_between_members_as_percent_of_their_mean_size": 24.4}, "BEEF-vdW against rev-vdW-DF2": {"on_each_member's_sign": {"agree": 7, "disagree": 0}, "on_each_pair's_order": {"agree": 16, "disagree": 0, "too_close_to_tell": 5}, "mean_difference": 0.519, "mean_absolute_difference_as_percent_of_the_mean_size": 40.7, "mean_absolute_difference_in_changes_between_members_as_percent_of_their_mean_size": 38.5}}}, {"quantity": "the change of work function, in eV", "methods_and_checks": ["Plane-wave PAW DFT in VASP 6.6.1, at 0 K with no vibrations. rev-vdW-DF2 relaxed the structures, and r²SCAN+rVV10, optB88-vdW and BEEF-vdW are single points on those. These calculations missed our marks against measured monolayers, as their changes of work function are off by 69 to 87%, mostly too negative, and their energies are unchecked. A second, harder search of 55 random layers found a packing over 0.1 eV lower for 3 of them, by up to 0.3 eV (16%). It moved their changes of work function, which depend strongly on the packing, by about 0.14 eV (12%) on average, and by up to 1.6 eV."], "members": [{"member": "R–COOH → RCOO* + ½ H₂", "rev-vdW-DF2": -1.06, "r²SCAN+rVV10": -1.12, "optB88-vdW": -0.99, "BEEF-vdW": -0.87}, {"member": "R–C≡CH → RCC* + ½ H₂", "rev-vdW-DF2": -1.95, "r²SCAN+rVV10": -2.04, "optB88-vdW": -1.86, "BEEF-vdW": -1.81}, {"member": "R–NH₂ → RNH₂*", "note": "Not every molecule has a bond to the face, going by distances.", "rev-vdW-DF2": -1.97, "r²SCAN+rVV10": -2.02, "optB88-vdW": -1.92, "BEEF-vdW": -1.88}, {"member": "R–OH → RO* + ½ H₂", "rev-vdW-DF2": -1.51, "r²SCAN+rVV10": -1.54, "optB88-vdW": -1.44, "BEEF-vdW": -1.34}, {"member": "R–PO(OH)₂ → RPO₃* + H₂", "note": "This layer is overcrowded: in rev-vdW-DF2 that of 4.55 per nm², at -1.20 eV a molecule, is lower even per area. The molecules have pulled 1 Cu a cell out of the face, so they may go on to etch it.", "rev-vdW-DF2": -0.56, "r²SCAN+rVV10": -0.57, "optB88-vdW": -0.5, "BEEF-vdW": -0.33}, {"member": "R–PO(OH)₂ → RPO₃H* + ½ H₂", "rev-vdW-DF2": -1.28, "r²SCAN+rVV10": -1.33, "optB88-vdW": -1.23, "BEEF-vdW": -1.11}, {"member": "R–SH → RS* + ½ H₂", "rev-vdW-DF2": -1.4, "r²SCAN+rVV10": -1.45, "optB88-vdW": -1.3, "BEEF-vdW": -1.22}], "agreement": {"margin": 0.3, "all methods": {"on_each_member's_sign": {"agree": 7, "disagree": 0}, "on_each_pair's_order": {"agree": 16, "disagree": 0, "too_close_to_tell": 5}}, "r²SCAN+rVV10 against rev-vdW-DF2": {"on_each_member's_sign": {"agree": 7, "disagree": 0}, "on_each_pair's_order": {"agree": 16, "disagree": 0, "too_close_to_tell": 5}, "mean_difference": -0.0486, "mean_absolute_difference_as_percent_of_the_mean_size": 3.5, "mean_absolute_difference_in_changes_between_members_as_percent_of_their_mean_size": 4.8}, "optB88-vdW against rev-vdW-DF2": {"on_each_member's_sign": {"agree": 7, "disagree": 0}, "on_each_pair's_order": {"agree": 16, "disagree": 0, "too_close_to_tell": 5}, "mean_difference": 0.07, "mean_absolute_difference_as_percent_of_the_mean_size": 5.0, "mean_absolute_difference_in_changes_between_members_as_percent_of_their_mean_size": 3.8}, "BEEF-vdW against rev-vdW-DF2": {"on_each_member's_sign": {"agree": 7, "disagree": 0}, "on_each_pair's_order": {"agree": 16, "disagree": 0, "too_close_to_tell": 5}, "mean_difference": 0.167, "mean_absolute_difference_as_percent_of_the_mean_size": 12.0, "mean_absolute_difference_in_changes_between_members_as_percent_of_their_mean_size": 8.5}}}]}